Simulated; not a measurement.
{"property": "ideal biaxial strength", "host": "C", "host_structure": "diamond-cubic", "load": "biaxial tension in (1 1 0)", "series": ["Ideal strengths of diamond-cubic C", "The ideal strength of diamond-cubic crystals in biaxial tension in (1 1 0)"], "definition": "The crystal is stretched equally along x and y, in (1 1 0), as in a strained film. It is free along the normal, and its atoms relax. The stress is the mean of xx and yy. The x axis is along [0 0 1]. The ideal strength is the first peak of the true stress against the engineering strain, along a path that keeps the cell's periodicity and the symmetry that the load leaves. It is an upper bound for a crystal with no defects, and real ones usually fail far below it.", "method": "r²SCAN, PBEsol and RPBE each relaxed the crystal and followed its own path, in VASP 6.6.1 (a patched build), in a cell of 2 atoms with 21,952 k-points and Gaussian smearing of 0.1 eV. All values are from plane waves to 600 eV and the PAW dataset C_GW_new. Stresses were corrected for the basis's Pulay stress. An optimiser of ours relaxed whatever the load's symmetry leaves free, until what was left should change the stress by about 1% or 0.02 GPa, though a point, even the peak, can be some 6% high where the crystal is about to give way. The highest point was then nudged, within that symmetry, and relaxed again more tightly. A fall of under 2% or 0.03 GPa isn't counted as a peak. The peak is the highest calculated point, so its strain can be off by half a step, and its stress can be about 2% low. HSE06 is a single point at r²SCAN's peak, on 512 k-points. Its stress is the slope of its energy along that path, with r²SCAN's change to the finer mesh added, so it only estimates its own peak. The runs had no spin. r²SCAN's path was tested near its highest stress, and further back if it was unstable there. The test took the phonons by finite displacements (Phonopy), at the 16 wavevectors of a supercell of 32 atoms with 216 k-points, and long waves in every direction from the elastic constants under that stress. It misses instabilities at other wavevectors, and any that has healed by that strain. Wavevectors are in the conventional cell's reciprocal vectors. Gaps are those on the k-mesh. There is no spin–orbit coupling, zero-point motion or temperature.", "known_errors": "Values of this sort haven't been checked against measurements. In a sample of cases, a finer k-mesh with less smearing moved most peaks by under 1%, but several metals' by up to 7%. Where a curve pauses, the mesh can also decide whether that pause counts as the first peak, and so change the value severalfold. Single points in a second code, our DFT code, on the same structures gave most peak stresses within 2%, and all over 1 GPa within 6%. Where PBEsol's peak was estimated in the same way as HSE06's, as a test, it missed that functional's own by 1% at the median, but by over 10% in a few cases.", "peak_stress_GPa": {"r2SCAN": 93.1, "PBEsol": 93.7, "RPBE": 85.0, "HSE06": 101.8}, "agreement": "The methods span 16.8 GPa, or 18% of their mean size.", "strain_at_the_peak_percent": {"r2SCAN": 16.0, "PBEsol": 16.0, "RPBE": 16.0}, "how_the_path_ends": {"r2SCAN, PBEsol and RPBE": "The stress passes through a smooth peak."}, "earlier_instability": "In r²SCAN no tested phonon or long wave is clearly unstable at a strain of 14.0%, where the stress is 98% of its highest.", "peak_stress_over_modulus_under_this_load_r2SCAN": 0.073, "unstrained_crystal": {"space_group": "Fd-3m (227)", "conventional_cell_to_which_the_indices_refer": {"r2SCAN": {"a_ang": 3.558}, "PBEsol": {"a_ang": 3.554}, "RPBE": {"a_ang": 3.588}}, "modulus_under_this_load_from_the_elastic_constants_r2SCAN_GPa": 1275, "the_same_from_a_parabola_through_the_path's_first_three_points_r2SCAN_GPa": 1273, "structure_r2SCAN": {"cell_ang": [[1.779, -1.258, 1.258], [1.779, 1.258, 1.258], [0.0, 0.0, 2.516]], "atoms_ang": ["C 0.000 0.000 0.000", "C 0.890 0.000 1.258"]}}, "path_r2SCAN": {"columns": ["strain_percent", "stress_GPa", "energy_meV_per_atom", "volume_change_percent", "strain_along_z_percent", "the_C–C_bond_that_stretches_most_ang", "gap_eV"], "rows": ["0.0 | -0.04 | 0.0 | 0.0 | 0.0 | 1.541 | 4.36", "0.8 | 9.81 | 2.7 | 1.5 | -0.1 | 1.553 | 4.26", "2.0 | 23.4 | 16.9 | 3.8 | -0.2 | 1.572 | 4.12", "4.0 | 42.8 | 64.9 | 7.8 | -0.4 | 1.604 | 3.89", "6.0 | 58.7 | 139.8 | 11.8 | -0.5 | 1.638 | 3.63", "8.0 | 71.2 | 237.1 | 16.0 | -0.6 | 1.673 | 3.34", "10.0 | 80.8 | 352.9 | 20.2 | -0.7 | 1.71 | 2.96", "12.0 | 87.5 | 483.4 | 24.5 | -0.7 | 1.75 | 2.27", "14.0 | 91.7 | 624.6 | 28.9 | -0.8 | 1.792 | 1.53", "16.0 | 93.1 | 772.7 | 33.2 | -1.0 | 1.839 | 0.68", "18.0 | 92.1 | 923.3 | 37.6 | -1.2 | 1.888 | 0.04", "20.0 | 85.3 | 1069.8 | 41.8 | -1.6 | 1.954 | 0.0"]}, "tests_of_stability_r2SCAN": {"columns": ["strain_percent", "lowest_phonon", "stiffness_of_the_softest_long_wave_GPa"], "rows": ["14.0 | 12.38 THz at q = (0.5, -0.5, 0) | 14.0"]}, "path_PBEsol_strain_percent_and_stress_GPa": "0.0 0.0; 0.8 9.71; 2.0 23.1; 4.0 42.4; 6.0 58.2; 8.0 70.9; 10.0 80.5; 12.0 87.5; 14.0 91.9; 16.0 93.7; 18.0 93.2; 20.0 88.5", "path_RPBE_strain_percent_and_stress_GPa": "0.0 0.01; 0.8 9.12; 2.0 21.6; 4.0 39.6; 6.0 54.2; 8.0 65.7; 10.0 74.4; 12.0 80.4; 14.0 84.0; 16.0 85.0; 18.0 83.6; 20.0 76.2", "at_the_highest_stress_r2SCAN": {"space_group": "Imma (74)", "stresses_xx_yy_zz_yz_xz_xy_GPa_tension_positive": [104.1, 82.2, -0.02, 0.0, 0.0, 0.0], "bonds_in_the_cell_with_their_lengths_unstrained_and_here_ang": ["2 C–C: 1.54 to 1.84", "2 C–C: 1.54 to 1.56"], "structure": {"cell_ang": [[2.064, -1.459, 1.246], [2.064, 1.459, 1.246], [0.0, 0.0, 2.491]], "atoms_ang": ["C 0.043 0.000 0.000", "C 0.988 0.000 1.246"]}}, "gaps_there_on_HSE06's_mesh_eV": {"HSE06": 1.37, "r2SCAN": 0.68}, "run_times": ["r²SCAN relaxation of the crystal, in VASP (2 atoms): 60 s on 16 vCPUs (AMD EPYC).", "r²SCAN relaxations along the path, in VASP (2 atoms): 740 s on 16 vCPUs (AMD EPYC).", "HSE06 single point at the peak, in VASP (2 atoms): 79 s on 32 vCPUs (AMD EPYC).", "r²SCAN single point at the peak, in VASP (2 atoms): 12 s on 16 vCPUs (AMD EPYC).", "r²SCAN phonons and stiffness of the unstrained crystal, in VASP (32 atoms): 606 s on 32 vCPUs (AMD EPYC).", "r²SCAN phonons and stiffness of the strained crystal, in VASP (32 atoms): 1,175 s on 32 vCPUs (AMD EPYC).", "PBEsol relaxation of the crystal, in VASP (2 atoms): 18 s on 16 vCPUs (AMD EPYC).", "PBEsol relaxations along the path, in VASP (2 atoms): 407 s on 16 vCPUs (Intel Xeon).", "RPBE relaxation of the crystal, in VASP (2 atoms): 20 s on 16 vCPUs (AMD EPYC).", "RPBE relaxations along the path, in VASP (2 atoms): 440 s on 16 vCPUs (Intel Xeon)."]}